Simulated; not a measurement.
{"material": "F-43m GaSb(111)A on R3m Sb₂TeSe₂(0001)", "family": "junctions of semiconductors and insulators", "design": {"substrate": "Sb2TeSe2", "film": "GaSb", "fit": 1}, "method": "One abrupt interface between two stoichiometric slabs in vacuum, at 0 K, with the film strained to the substrate. Indices are on the axes of each space group's standard setting. Each crystal was relaxed beforehand in r²SCAN+rVV10 in VASP. The learned potential PET-MAD ranked its faces and endings, and with D3 chose the arrangement, and but for magnetic metals and some other magnets set the film's thinning and inner displacements and each slab's far face, which DFT holds as they are. r²SCAN+rVV10 in our DFT code (PAW, 480 eV, dipole correction) relaxed up to 6 Å on each side of the interface, and the same atoms of each slab alone, for up to three pairs of endings. The values are those of the pair with the highest work of separation less the cost of its two cuts, which is the potential's. A further search with PET-MAD and D3 then tried GaSb(111)A with a further neutral ending. Its best pair of endings was relaxed in the same way, with its next if that was within 0.5 J/m², unless the potential put them over 1.5 J/m² behind the first search's best. They're ranked against single points of the first search's leading pair on that build, whose relaxed bare substrate they use where they share it. In that ranking the cuts' costs are from the bare slabs' DFT energies. Any lead of under 0.4 J/m² then counts as a tie, as does one against a further pair that rests on the cost of a slab whose two faces are unlike. Band edges are those of the unstrained bulk crystals in HSE06, plus any spin–orbit shift, lined up by the atoms' potentials in each slab's middle, and followed to the interface along any field there. The spin–orbit shifts of Sb₂TeSe₂ are HSE06's own, on that build. They're how far the whole zone's edges move, against the mean potential, when the coupling is turned on. The spin–orbit shifts of GaSb are from r²SCAN in VASP.", "check_against_measurements": {"summary": "The valence offsets were compared with published measurements on 103 pairs, whatever face was measured, and the conduction offsets on 40, many of them derived from measured gaps. They were 0.91 and 0.93 eV off (root mean square). Half of the valence offsets were within 0.38 eV, but 19 missed by over 1 eV, and the worst by 3.9 eV. Sorted afterwards, those with a face that is said to be made neutral by a partly filled plane, or with a warning of a field, did no better than predicting no change, and those with a gap of over 6 eV were about 1.2 eV off. The work and the dipole are unchecked. About a fifth of the library was added after this comparison: most of its magnets, ordered alloys and semimetals, every crystal of over 24 atoms, and those with Pr, Nd or a noble gas.", "properties": {"valence offset": {"bar": "missed, with a mean error in a change of 0.92 eV, against a bar of 0.35 and 1.76 for predicting no change", "least_change_taken_as_resolved": "0.95 eV"}, "conduction offset": {"bar": "missed, with a mean error in a change of 0.70 eV, against a bar of 0.35 and 1.42 for predicting no change", "least_change_taken_as_resolved": "0.95 eV"}}}, "known_limit": "Our DFT code often warns that a k-mesh, which is shifted off Γ, lacks the crystal's symmetry. For 107 bulk crystals with that warning, the HSE06 gaps were within 0.1 eV of VASP's. Its effect on the slabs is untested.", "warnings": ["Nothing tests how far the two crystals would react in time, or whether this interface could be grown. Other faces, endings or oxygen contents can give very different values."], "caution": "Some of these results are doubtful; see the notes after them.", "substrate": {"formula": "Sb2TeSe2", "space_group": "R3m", "lattice_lengths_A": [4.113, 4.113, 29.757], "face": "(0001)", "cells_in_the_ending": 1, "outer_planes_before_relaxing": "Te, Sb at 1.8 Å", "on_the_relaxed_bare_face": "each element's outermost atom lies at a depth of 0.0 Å for Te, 1.8 Å for Sb and 3.6 Å for Se", "hse06_gap_eV": 0.33, "r2scan_rvv10_gap_without_spin_orbit_coupling_eV": 0.57, "spin_orbit_coupling_included": true, "bare_ionisation_energy_eV": null, "bare_electron_affinity_eV": null}, "film": {"formula": "GaSb", "space_group": "F-43m", "lattice_lengths_A": [6.11, 6.11, 6.11], "face": "(111)A", "cells_in_the_ending": 4, "outer_planes_before_relaxing": "Ga₃, Sb₄ at 0.9 Å", "on_the_relaxed_bare_face": "each element's outermost atom lies at a depth of 0.0 Å for Sb and 0.0 Å for Ga", "note": "The lattice lengths are the unstrained crystal's, and the bare levels the strained film's.", "hse06_gap_eV": 0.61, "r2scan_rvv10_gap_without_spin_orbit_coupling_eV": 0.5, "spin_orbit_coupling_included": true, "bare_ionisation_energy_eV": 4.04, "bare_electron_affinity_eV": 3.42}, "fit": "4 cells of GaSb(111)A on 4 of Sb₂TeSe₂(0001), in 58.6 Å² and 116 atoms; the film is strained by −4.8% and −4.8% in the plane and +2.6% along its normal", "values": {"valence_offset_eV": null, "conduction_offset_eV": null, "work_of_separation_J_per_m2": 0.46, "shortest_distance_across_A": 2.88, "interface_dipole_eV": null, "alignment": null}, "standard_errors": {"valence_offset_eV": null, "conduction_offset_eV": null, "interface_dipole_eV": null}, "definitions": {"valence_offset_eV": "The film's valence edge less the substrate's.", "conduction_offset_eV": "The film's conduction edge less the substrate's.", "work_of_separation_J_per_m2": "The energy to part the interface into two relaxed slabs, with the film still strained.", "shortest_distance_across_A": "The shortest distance between an atom of the substrate and one of the film.", "interface_dipole_eV": "How far joining raises the film's levels against the substrate's, from where a common vacuum level puts them.", "standard_errors": "Rough allowances for tied endings, a field in a slab, charge in r²SCAN's bands or a semimetal's gap on the k-mesh. They aren't statistical, and leave out the method's own error."}, "search": ["the learned potential PET-MAD, with D3's dispersion, relaxed 32 placings in its first search and 32 more in its further one, and has a work of separation of 0.54 J/m² for the reported placing", "Sb₂TeSe₂ ends, before relaxing and in one cell of its face, in Te, Sb at 1.8 Å", "GaSb(111)A is made neutral by a partly filled outer plane, and ends, before relaxing and in 4 cells of its face, in Ga₃, Sb₄ at 0.9 Å"], "other_endings": null, "bonding": "shortest distance across 2.88 Å (Ga–Te, the film's atom first); contacts within 1.17 times their covalent radii and 0.7 Å of both atoms' shortest: Ga–Te 5.1 per nm² at 2.88–2.95 Å", "structure": {"cell_A": [[8.227, 0.0, 0.0], [-4.113, 7.125, 0.0], [0.0, 0.0, 67.2]], "symbols": "Se Sb Se Sb Te Se Sb Se Sb Te Se Sb Se Sb Te Se Sb Se Sb Te Se Sb Se Sb Te Se Sb Se Sb Te Se Sb Se Sb Te Se Sb Se Sb Te Se Sb Se Sb Te Se Sb Se Sb Te Se Sb Se Sb Te Se Sb Se Sb Te Ga Sb Sb Sb Sb Ga Ga Ga Ga Sb Sb Sb Sb Ga Ga Ga Ga Sb Sb Sb Sb Ga Ga Ga Ga Sb Sb Sb Sb Ga Ga Ga Ga Sb Sb Sb Sb Ga Ga Ga Ga Sb Sb Sb Sb Ga Ga Ga Ga Sb Sb Sb Sb Ga Ga Ga", "substrate_atoms": 60, "positions_from_the_learned_potential_A": [[0.01, 2.37, 6.66], [2.06, 3.56, 8.16], [2.06, 1.19, 9.99], [0.0, 2.37, 11.84], [0.0, 0.0, 13.61], [2.06, 1.19, 16.6], [-0.0, 2.37, 18.1], [0.0, 0.0, 19.91], [2.06, 1.19, 21.76], [0.0, 2.37, 23.53], [0.0, 0.0, 26.51], [2.06, 1.19, 28.02], [-0.0, 2.37, 29.8], [-0.01, 7.12, 31.75], [2.04, 1.19, 33.47], [-2.05, 5.94, 6.66], [0.0, 7.12, 8.16], [0.01, 4.75, 9.99], [-2.06, 5.94, 11.84], [-2.06, 3.56, 13.61], [0.0, 4.75, 16.6], [-2.06, 5.94, 18.1], [-2.06, 3.56, 19.91], [0.0, 4.75, 21.76], [-2.06, 5.94, 23.53], [-2.06, 3.56, 26.51], [-0.0, 4.75, 28.02], [-2.07, 5.93, 29.87], [2.1, 3.58, 31.69], [-0.0, 4.74, 33.47], [4.12, 2.37, 6.66], [-2.05, 3.56, 8.16], [6.18, 1.19, 9.99], [4.11, 2.37, 11.84], [4.11, 0.0, 13.61], [6.17, 1.19, 16.6], [4.11, 2.37, 18.1], [4.11, 0.0, 19.91], [6.17, 1.19, 21.76], [4.11, 2.37, 23.53], [4.11, 0.0, 26.51], [6.17, 1.19, 28.02], [4.11, 2.39, 29.87], [4.11, 7.07, 31.69], [6.18, 1.19, 33.47], [2.06, 5.94, 6.66], [-4.11, 7.12, 8.16], [4.12, 4.75, 9.99], [2.06, 5.94, 11.84], [2.06, 3.56, 13.61], [4.11, 4.75, 16.6], [2.06, 5.94, 18.1], [2.06, 3.56, 19.91], [4.11, 4.75, 21.76], [2.06, 5.94, 23.53], [2.06, 3.56, 26.51], [4.11, 4.75, 28.02], [2.06, 5.93, 29.87], [6.12, 3.58, 31.7], [4.11, 4.75, 33.49], [0.02, 7.12, 60.54], [1.98, 5.99, 58.59], [0.0, 2.38, 58.74], [4.12, 2.3, 58.6], [-1.98, 5.99, 58.6], [4.12, 4.76, 57.78], [1.99, 1.24, 57.53], [6.24, 1.24, 57.53], [0.0, 4.68, 57.53], [4.1, 4.75, 54.98], [2.04, 1.19, 54.89], [6.16, 1.19, 54.89], [-0.01, 4.75, 54.88], [6.16, 3.57, 53.91], [4.1, 0.0, 53.91], [8.22, 0.0, 53.91], [2.05, 3.57, 53.91], [6.16, 3.57, 51.28], [4.1, 0.0, 51.28], [8.22, 0.0, 51.28], [2.05, 3.57, 51.28], [-0.01, 2.38, 50.29], [2.05, 5.94, 50.29], [-2.07, 5.94, 50.29], [4.1, 2.38, 50.29], [-0.01, 2.38, 47.66], [2.05, 5.94, 47.66], [-2.07, 5.94, 47.66], [4.1, 2.38, 47.66], [2.05, 1.19, 46.67], [4.1, 4.75, 46.67], [-0.01, 4.75, 46.67], [6.16, 1.19, 46.67], [2.05, 1.19, 44.04], [4.1, 4.75, 44.04], [-0.01, 4.75, 44.04], [6.16, 1.19, 44.04], [4.1, 0.0, 43.06], [6.16, 3.57, 43.06], [2.05, 3.57, 43.06], [8.22, 0.0, 43.06], [4.1, 0.01, 40.41], [6.14, 3.58, 40.45], [2.07, 3.58, 40.45], [4.1, 7.11, 40.45], [2.05, 5.94, 39.39], [-0.01, 2.38, 39.51], [4.1, 2.38, 39.39], [-2.07, 5.95, 39.39], [2.38, 5.76, 36.78], [-0.01, 2.38, 36.88], [4.1, 2.77, 36.78], [-2.39, 5.76, 36.78], [2.18, 1.12, 36.31], [6.02, 1.12, 36.31], [-0.01, 4.91, 36.31]], "relaxed_positions_A": [[0.01, 2.37, 6.66], [2.06, 3.56, 8.16], [2.06, 1.19, 9.99], [0.0, 2.37, 11.84], [0.0, 0.0, 13.61], [2.06, 1.19, 16.6], [0.0, 2.37, 18.1], [0.0, 0.0, 19.91], [2.06, 1.19, 21.76], [0.0, 2.37, 23.53], [0.0, 0.0, 26.51], [2.06, 1.19, 28.02], [-0.0, 2.38, 29.82], [0.0, 7.12, 31.74], [2.02, 1.21, 33.48], [-2.05, 5.94, 6.66], [0.0, 7.12, 8.16], [0.01, 4.75, 9.99], [-2.06, 5.94, 11.84], [-2.06, 3.56, 13.61], [0.0, 4.75, 16.6], [-2.06, 5.94, 18.1], [-2.06, 3.56, 19.91], [0.0, 4.75, 21.76], [-2.06, 5.94, 23.53], [-2.06, 3.56, 26.51], [0.0, 4.75, 28.02], [-2.07, 5.94, 29.89], [2.08, 3.59, 31.66], [-0.02, 4.75, 33.47], [4.12, 2.37, 6.66], [-2.05, 3.56, 8.16], [6.18, 1.19, 9.99], [4.11, 2.37, 11.84], [4.11, 0.0, 13.61], [6.17, 1.19, 16.6], [4.11, 2.37, 18.1], [4.11, 0.0, 19.91], [6.17, 1.19, 21.76], [4.11, 2.37, 23.53], [4.11, 0.0, 26.51], [6.17, 1.19, 28.02], [4.11, 2.39, 29.89], [4.1, 7.09, 31.66], [6.16, 1.2, 33.47], [2.06, 5.94, 6.66], [-4.11, 7.12, 8.16], [4.12, 4.75, 9.99], [2.06, 5.94, 11.84], [2.06, 3.56, 13.61], [4.11, 4.75, 16.6], [2.06, 5.94, 18.1], [2.06, 3.56, 19.91], [4.11, 4.75, 21.76], [2.06, 5.94, 23.53], [2.06, 3.56, 26.51], [4.11, 4.75, 28.02], [2.05, 5.94, 29.91], [6.14, 3.58, 31.63], [4.11, 4.75, 33.44], [0.01, 7.12, 60.54], [1.98, 5.99, 58.6], [0.0, 2.39, 58.74], [4.12, 2.3, 58.61], [-1.98, 5.99, 58.6], [4.11, 4.76, 57.79], [1.99, 1.24, 57.54], [6.24, 1.24, 57.54], [-0.0, 4.69, 57.53], [4.1, 4.76, 54.99], [2.04, 1.2, 54.89], [6.16, 1.2, 54.89], [-0.01, 4.76, 54.89], [6.16, 3.57, 53.92], [4.1, 0.01, 53.92], [8.21, 0.01, 53.92], [2.04, 3.57, 53.92], [6.16, 3.57, 51.28], [4.1, 0.01, 51.28], [8.21, 0.01, 51.28], [2.04, 3.57, 51.28], [-0.01, 2.38, 50.3], [2.04, 5.95, 50.3], [-2.07, 5.95, 50.3], [4.1, 2.38, 50.3], [-0.01, 2.38, 47.67], [2.04, 5.95, 47.67], [-2.07, 5.95, 47.67], [4.1, 2.38, 47.67], [2.04, 1.2, 46.68], [4.1, 4.76, 46.68], [-0.01, 4.76, 46.68], [6.16, 1.2, 46.68], [2.04, 1.2, 44.05], [4.1, 4.76, 44.05], [-0.01, 4.76, 44.05], [6.16, 1.2, 44.05], [4.1, 0.01, 43.06], [6.16, 3.57, 43.06], [2.04, 3.57, 43.06], [8.21, 0.01, 43.06], [4.15, -0.02, 40.39], [6.12, 3.59, 40.45], [2.07, 3.57, 40.45], [4.12, 7.12, 40.45], [2.09, 5.92, 39.36], [-0.03, 2.4, 39.51], [4.09, 2.37, 39.39], [-2.06, 5.96, 39.39], [2.55, 5.65, 36.74], [-0.09, 2.43, 36.88], [4.08, 2.75, 36.77], [-2.39, 5.78, 36.77], [2.09, 1.17, 36.36], [5.97, 1.03, 36.41], [0.04, 5.01, 36.41]], "largest_force_eV_per_A": 0.041}, "notes_on_the_results": {"warnings": ["The slab of Sb₂TeSe₂ carries a field. The values are less sure for that.", "In the slab of Sb₂TeSe₂, the elements' potentials have shifted from the bulk's by amounts that differ by 0.31 eV, and their mean places its edges.", "Alone, the slab of Sb₂TeSe₂ has states deep in its gap, as a face that isn't fully reconstructed does. Its bare levels, the dipole and the work may therefore be far from a real surface's, and so may the line-up where the crystals hardly bond.", "Spin–orbit coupling may close or invert Sb₂TeSe₂'s gap, so its edges may be out by a few tenths of an eV.", "The slab of GaSb carries a field. The values are less sure for that.", "Alone, the slab of GaSb has states deep in its gap, as a face that isn't fully reconstructed does. Its bare levels, the dipole and the work may therefore be far from a real surface's, and so may the line-up where the crystals hardly bond.", "The comparison with measurements was made on an earlier build than this pair's runs, and wasn't repeated on theirs.", "The comparison with measurements had no search of the whole zone, and took every spin–orbit shift from r²SCAN, so it doesn't test how the edges of Sb₂TeSe₂ are found here."], "why_null": "Values of bare_ionisation_energy_eV, bare_electron_affinity_eV, interface_dipole_eV, valence_offset_eV, conduction_offset_eV, alignment and other_endings that aren't known to be sound are left out."}, "run_times": ["structure search with the learned potential PET-MAD and D3 (116 atoms): 209 s on 16 vCPUs (AMD EPYC).", "r²SCAN+rVV10 potentials and edges of a bulk crystal in our DFT code, 2 runs (2 to 5 atoms): 4 to 6 s each on 16 vCPUs (AMD EPYC).", "HSE06 band edges of a bulk crystal in our DFT code, 2 runs (2 to 5 atoms): 8 to 21 s each on 16 vCPUs (AMD EPYC, Intel Xeon).", "r²SCAN+rVV10 relaxation of a slab in our DFT code, 3 runs (56 to 116 atoms): 35 to 404 s each on 16 vCPUs (AMD EPYC).", "r²SCAN+rVV10 single point of a slab in our DFT code, 3 runs (56 to 116 atoms): 66 to 367 s each on 16 vCPUs (AMD EPYC).", "structure search with the learned potential PET-MAD and D3 (116 atoms): 243 s on 16 vCPUs (AMD EPYC).", "r²SCAN+rVV10 single point of a slab in our DFT code, 2 runs (116 atoms): 326 to 338 s each on 16 vCPUs (Intel Xeon).", "r²SCAN+rVV10 single point of a slab in our DFT code, 3 runs (56 to 60 atoms): 121 to 197 s each on 8 vCPUs (AMD EPYC, Intel Xeon).", "potentials and band edges of a bulk crystal in our DFT code, in r²SCAN+rVV10, 2 runs (2 to 5 atoms): 7 s each on 16 vCPUs (AMD EPYC, Intel Xeon).", "r²SCAN+rVV10 relaxation of a slab in our DFT code (116 atoms): 245 s on 16 vCPUs (Intel Xeon).", "r²SCAN+rVV10 relaxation of a slab in our DFT code (56 atoms): 114 s on 8 vCPUs (Intel Xeon).", "energies of bare slabs, with their faces cut and relaxed, in the learned potential PET-MAD with D3 (56 atoms): 51 s on 4 vCPUs (AMD EPYC).", "HSE06 band edges of Sb₂TeSe₂, at listed points and over the zone, in our DFT code (5 atoms): 22 s on 16 vCPUs (Intel Xeon).", "HSE06 band edges of Sb₂TeSe₂ over the zone, without and with spin–orbit coupling, each started from r²SCAN, in our DFT code (5 atoms): 251 s on 16 vCPUs (Intel Xeon).", "HSE06 band edges of GaSb, at listed points and over the zone, in our DFT code (2 atoms): 11 s on 16 vCPUs (AMD EPYC)."]}